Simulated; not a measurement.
{"formula": "V2CTe2", "space_group": "R-3m", "property": "magnetic ground state among collinear orders", "method": {"name": "r²SCAN+rVV10", "program": "dft", "known_error": "On metals of V to Ni other than oxides and halides in our tests, it told rightly whether a magnet has a net moment or is an antiferromagnet in 82 of 96, made strong magnets' net moments 14% too large on average, and gave moments to 13 of 22 that have no magnetic order. Its competing phases and elements may have used any of our builds. Put on one zero, their energies agreed within 0.13 meV per atom in nine of ten, but about one magnetic run in fifty ended in another state."}, "notes": ["The values leave out spin–orbit coupling."], "caution": "Some of these results are doubtful; see the notes after them.", "structure": {"cell": {"a": 3.247, "c": 29.212}, "sites": [["V", "6c", 0, 0, 0.3672], ["C", "3a", 0, 0, 0], ["Te", "6c", 0, 0, 0.2327]], "relaxed_in": "r²SCAN+rVV10", "starting_structure": "a guess, made by putting other elements into a structure that a learned potential had relaxed, and scaling its cell"}, "values": {"magnetic_order": "none", "kind_of_order_is_decided_in_this_method": true, "net_moment_μB_per_formula_unit": 0.0, "list_of_orders": [{"order": "spins opposed in 1/3 of the V–V pairs at 2.73 Å and none at 7.77 Å (0.3 μB on V)", "energy_meV_per_magnetic_atom": -1.5}, {"order": "spins opposed in 1/3 of the V–V pairs at 2.73 Å and all at 7.77 Å (0.3 μB on V)", "energy_meV_per_magnetic_atom": -1.4}, {"order": "no moments", "energy_meV_per_magnetic_atom": 0}]}, "ground_state": {"method": "r²SCAN+rVV10", "program": "dft", "energy_above_hull_meV_per_atom": 156}, "notes_on_the_results": {"notes": ["By their coarse meshes of k-points, the list's energies can be several meV off.", "No state is clearly lower than this one, of those found from nine collinear starts. The list's distances and energies, per V, are from rougher runs with fewer k-points, on the structure relaxed from parallel spins. With the two compared states relaxed and with the full k-points, the lowest of them lies 0.2 meV per V below this state, which is too little to count."]}}